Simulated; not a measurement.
{"formula": "Ra2ScO3Cl", "space_group": "P4/nmm", "property": "orbital make-up of the electronic states", "method": {"name": "r²SCAN, with Löwdin's projections of the states", "program": "our DFT code", "known_error": "In our tests on 61 crystals, our DFT code and VASP agreed within 0.05 eV on a centre and 1 point on a share nine times in ten, but another choice of orbitals often changes a share by 10 to 60% of itself, and typically moves a centre by 0.1 eV, or by 0.3 for an early metal's d and 0.7 for a metal's p."}, "notes": ["Our DFT code projects the states on free atoms' orbitals, made orthogonal by Löwdin's method, and our own script averages over energy, so counts and shares are approximate.", "A shell's centre is the mean energy of the middle 80% of its filled states, over all its element's atoms, and its marks are the means around their 10% and 90% points. Its count includes its share of the bonds, so a formally empty shell has one too.", "What a shell has below the lowest energy that is counted, as in the 2s bands of N, O and F, is left out, so its count can be short.", "Energies are from the valence-band top, and states are counted down to −12 eV. A shell may have gaps between its marks, so its centre is a mean and needn't be a level. Weight in a distant band can pull a mark far out, and the centre too.", "The shares of the highest filled and the lowest empty state are means over any states that are degenerate with them. Those within 0.3 eV can differ, since a flatter band nearby can outweigh that state.", "The rest of the states lies in shells that aren't named, such as most elements' outer s, or in no orbital, as between the atoms. Most metals' empty p shells aren't projected on, so their neighbours' counts and shares take in part of that weight.", "The empty d shell of Ra is projected on for the shares, and not for the counts.", "The d shells of Ra and Sc are wide enough to take in part of the neighbours' states, so their weight in the filled states can be too high.", "The values leave out spin–orbit coupling.", "The remaining notes are on the crystal's structure and ground state.", "Nearly all the compounds of Ra from which the hull is built are copies of like elements' compounds, so a missing competing phase is likelier than usual.", "The gap in r²SCAN is typically 20 to 30% too narrow, by our tests."], "values": {"filled_shells": {"Sc 3d": {"electrons_per_atom": 1.3, "centre_eV": -1.72, "lower_mark_eV": -3.9, "upper_mark_eV": -1.0}, "O 2p": {"electrons_per_atom": 5.2, "centre_eV": -1.27, "lower_mark_eV": -2.4, "upper_mark_eV": -0.4}, "Cl 3p": {"electrons_per_atom": 5.8, "centre_eV": -2.71, "lower_mark_eV": -3.4, "upper_mark_eV": -2.0}}, "shares_within_0.3_eV_of_the_valence_band_top_percent": {"O 2p": 92, "Ra 6d": 2, "Cl 3p": 1, "Sc 3d": 1, "the rest": 3}, "shares_within_0.3_eV_of_the_conduction_band_bottom_percent": {"Ra 6d": 85, "Sc 3d": 5, "O 2p": 2, "the rest": 8}, "shares_of_the_highest_filled_state_percent": {"O 2p": 96, "Ra 6d": 3, "the rest": 1}, "shares_of_the_lowest_empty_state_percent": {"Ra 6d": 90, "the rest": 9}}, "structure": {"origin_choice": 2, "cell": {"a": 4.265, "c": 15.391}, "sites": [["Ra", "2c", 0.25, 0.25, 0.0963], ["Ra", "2c", 0.25, 0.25, 0.3494], ["Sc", "2c", 0.25, 0.25, 0.7883], ["O", "2c", 0.25, 0.25, 0.9154], ["O", "4f", 0.75, 0.25, 0.2317], ["Cl", "2c", 0.25, 0.25, 0.5764]], "relaxed_in": "r²SCAN", "starting_structure": "a guess, made by putting other elements into another crystal's structure, with its cell estimated from like compounds, by learned potentials and a fit to DFT's volumes"}, "ground_state": {"method": "r²SCAN", "program": "our DFT code", "energy_above_hull_meV_per_atom": 0, "magnetic_order": "none"}, "run_times": {"this_property": ["Our DFT code, r²SCAN single point with density of states, 2 runs (14 atoms, 108 k-points, 676-point k-mesh for the density of states): 25 to 32 s each on 16 vCPUs (Intel Xeon).", "Of these, the runs added for the analysis of the shells (methods run: r²SCAN) used 8.5 vCPU-minutes.", "Of these, the runs added for the analysis of the band edges (methods run: r²SCAN) used 6.7 vCPU-minutes.", "A calculation may also rest on runs that weren't added for it."]}}